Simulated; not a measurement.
{"formula": "Lu3O4Br", "space_group": "Cmcm", "property": "effective masses", "method": {"name": "r²SCAN without spin–orbit coupling or phonons, as the bare bands' conductivity masses, averaged over each edge's carriers at 300 K", "program": "The DFT code and BoltzTraP2 26.3.1", "known_error": "We have no test on bands as narrow as its holes', whose masses depend strongly on the functional, and whose real carriers often hop as small polarons, while in our tests the electrons' masses of 12 semiconductors were 8% off HSE06's."}, "notes": ["A carrier's mass is the harmonic mean over directions.", "The distance to the next band is the least at one k-point, among the states within 0.1 eV of the edge.", "r²SCAN puts lutetium's filled 4f level too high, so it may form the valence top here or mix into it, where a real crystal's doesn't.", "Coordinates of k are in the reciprocal axes of the conventional cell.", "The remaining notes are on the crystal's structure and ground state.", "The gap in r²SCAN is typically 20 to 30% too narrow, by our tests."], "caution": "Some of these results are doubtful; see the notes after them.", "structure": {"cell": {"a": 3.989, "b": 11.442, "c": 11.357}, "sites": [["Lu", "4c", 0, 0.3821, 0.25], ["Lu", "8f", 0, 0.3127, 0.6035], ["O", "4c", 0, 0.5671, 0.25], ["O", "4c", 0, 0.8113, 0.25], ["O", "8f", 0, 0.2706, 0.0899], ["Br", "4a", 0, 0, 0]], "relaxed_in": "r²SCAN", "starting_structure": "a guess, made by putting other elements into another crystal's structure, and relaxing or resizing it with learned potentials"}, "values": {"electron_mass_mₑ": 0.38, "electron_masses_by_direction_mₑ": {"along a": 0.31, "along c": 0.41, "along b": 0.47}, "electron_density_of_states_mass_mₑ": 0.38, "effective_density_of_conduction_states_at_300_K_per_cm3": 5.8e+18, "conduction_bottom_at": "Γ", "distance_to_the_next_conduction_band_eV": 0.81, "hole_mass_mₑ": 3.2, "hole_masses_by_direction_mₑ": {"along a": 2.2, "along c": 3.6, "along b": 5.0}, "hole_density_of_states_mass_mₑ": 3.2, "effective_density_of_valence_states_at_300_K_per_cm3": 1.4e+20, "valence_top_at": "Γ", "distance_to_the_next_valence_band_eV": 0.0}, "ground_state": {"method": "r²SCAN", "program": "dft", "energy_above_hull_meV_per_atom": 10, "magnetic_order": "none"}, "notes_on_the_results": {"notes": ["With spin–orbit coupling the valence top is at a point near k = (0.25, 1, 0), so the holes' masses may differ from these."]}, "run_times": {"this_property": ["r²SCAN single point with band energies, 6 runs (16 atoms, 40 k-points): from 13 s (bands at 50 k-points) to 64 s (bands at 320 k-points) on 16 vCPUs (Intel Xeon), summing to 3.4 min.", "BoltzTraP2, band interpolation and Boltzmann transport (16 atoms, 9 bands, 630 irreducible k-points): 18 s on 4 vCPUs (AMD EPYC).", "Together these used 55 vCPU-minutes."]}}